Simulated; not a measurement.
{"property": "segregation of a dopant, solute or vacancy to a planar fault", "host": "InAs", "host_structure": "zinc-blende", "fault": "intrinsic stacking fault on (1 1 1)", "guest": "Si on a site of In, at a charge of +1", "series": ["Guests on sites of In at the intrinsic stacking fault on (1 1 1) in zinc-blende InAs"], "definition": "A segregation energy is that of the cell with the guest at a site, less that with it at the reference, 13.7 Å from the fault's middle. A negative one means that the fault binds the guest. The cell has a uniform background of opposite charge, and no free carriers. The record is for this charge alone, which needn't be the stable one. The fault is polar: in r²SCAN an electron's potential energy steps by +0.029 eV across it, as the height rises towards the cation face. So a positive guest lies 0.029 eV higher anywhere below the fault, until free carriers screen the step. Its energies are shifted to count from the crystal on the other side, with the repeated cell's own field taken out. Every method takes r²SCAN's step, so they agree more than they otherwise would. ", "method": "r²SCAN in VASP 6.6.1, with plane waves and PAW, in a fixed periodic cell of 192 sites, in which the faults lie 28 Å apart and the guest 15.0 Å from its images. The learned potential PET-MAD, which knows no charge, relaxed 20 starts, with the guest or its neighbours pushed off each site. r²SCAN relaxed every atom, from each ideal site, shaken and without symmetry. It took the PAW files As, In and Si, and our own optimiser moved the atoms. Any Bader charges are critic2's, on VASP's grid, and any moments are within the PAW spheres. The plane waves had a cutoff of 350 eV, with Gaussian smearing of 0.01 eV, and energies are taken to zero width. The k-mesh was 2×2×1, shifted off Γ. Each final structure was run with and without spin, unless it had closed shells and a gap of over 0.4 eV, and the lower state kept. HSE06 and PBEsol repeated the main sites as single points on r²SCAN's structures, at 350 and 350 eV. The structures were scaled by 0.999 for PBEsol, which brings the pure host to that functional's own volume. HSE06 began from r²SCAN's spin, at the one k-point (¼, ¼, ¼) and with a coarser grid for the orbitals, and its energies add r²SCAN's change from those to its own mesh and grid. There is no spin–orbit coupling, and no vibration or temperature. Neighbours are listed out to 3.24 Å, or to 1.22 times the nearest one's distance if that is more. The clean fault's and the perfect crystal's values are from smaller cells, with their own meshes and cutoffs. VASP's warning BRMIX is harmless where it comes from starting a charged cell with neutral atoms' densities.", "known_errors": "No segregation energy has been checked against a measurement. Wider or longer cells moved ten guests' energies by 0.003 eV (3%) on average, and at most by 0.019. A search with about three times the starts, and harder shakes, changed one of 32 cases drawn at random by over 0.01 eV: an interstitial H, by 0.08. None of those guests had a lone pair. Any checks and tests that are quoted were made in another program, our DFT code, on like cells. On 33 cases in semiconductors, the two programs' segregation energies differed on average by 0.005 eV (2%) in r²SCAN and 0.004 (2%) in HSE06, and at most by 0.04 of 1.5 eV.", "segregation_energy_on_the_site_nearest_the_fault's_middle_eV": {"r2SCAN": 0.026, "HSE06": 0.023, "PBEsol": 0.02}, "agreement": "The methods agree on the sign. They span 0.006, or 26% of their mean size.", "lowest_site_near_the_fault": {"height_ang": 3.99, "segregation_energy_eV": {"r2SCAN": -0.007, "HSE06": -0.008, "PBEsol": -0.008}}, "sites": [{"height_ang": 0.44, "segregation_energy_eV": {"r2SCAN": 0.026, "HSE06": 0.023, "PBEsol": 0.02}, "r2SCAN": {"without_the_guest": {"stacking": "hexagonal", "neighbours_ang": "3 As at 2.656, 1 As at 2.662"}, "neighbours_ang": "3 As at 2.418, 1 As at 2.428", "move_off_the_site_ang": 0.01, "bader_charge_e": 1.1, "gap_on_a_mesh_that_misses_the_band_edges_eV": 1.22}}, {"height_ang": -3.11, "segregation_energy_eV": {"r2SCAN": 0.053, "HSE06": 0.051, "PBEsol": 0.048}, "r2SCAN": {"without_the_guest": {"stacking": "hexagonal", "neighbours_ang": "3 As at 2.656, 1 As at 2.663"}, "neighbours_ang": "3 As at 2.420, 1 As at 2.429", "move_off_the_site_ang": 0.0, "bader_charge_e": 1.1, "gap_on_a_mesh_that_misses_the_band_edges_eV": 1.18}}, {"height_ang": 3.99, "segregation_energy_eV": {"r2SCAN": -0.007, "HSE06": -0.008, "PBEsol": -0.008}, "r2SCAN": {"without_the_guest": {"stacking": "cubic", "neighbours_ang": "4 As at 2.654"}, "neighbours_ang": "1 As at 2.414, 3 As at 2.419", "move_off_the_site_ang": 0.0, "bader_charge_e": 1.1, "gap_on_a_mesh_that_misses_the_band_edges_eV": 1.21}}, {"height_ang": 11.07, "segregation_energy_eV": {"r2SCAN": 0.0}, "r2SCAN": {"without_the_guest": {"stacking": "cubic", "neighbours_ang": "4 As at 2.654"}, "neighbours_ang": "1 As at 2.415, 3 As at 2.421", "move_off_the_site_ang": 0.0, "bader_charge_e": 1.1, "gap_on_a_mesh_that_misses_the_band_edges_eV": 1.14}}, {"height_ang": -13.73, "role": "the reference", "stands_at_eV": 0.028, "r2SCAN": {"without_the_guest": {"stacking": "cubic", "neighbours_ang": "4 As at 2.654"}, "neighbours_ang": "4 As at 2.420", "move_off_the_site_ang": 0.0, "bader_charge_e": 1.1, "gap_on_a_mesh_that_misses_the_band_edges_eV": 1.12}}], "clean_fault_r2SCAN": {"energy_mJ_per_m2": 27.8, "expansion_along_the_normal_ang": 0.015, "volume_for_each_site_ang3": 28.82}, "perfect_crystal_r2SCAN": {"space_group": "F-43m (216)", "unstrained_cell_to_which_the_indices_refer": {"a_ang": 6.131, "b_ang": 6.131, "c_ang": 6.131, "alpha": 90.0, "beta": 90.0, "gamma": 90.0}, "bulk_modulus_at_fixed_shape_and_sites_GPa": 59, "unstrained_gap_on_its_own_denser_mesh_eV": 0.04}, "structures_r2SCAN": {"about": "The atoms are those nearest the guest, in Å from it, with z along the fault's normal.", "cell_ang": [[13.006, -7.509, 0.0], [0.0, 15.018, 0.0], [0.0, 0.0, 28.333]], "at_a_height_of_0.44_ang": ["Si 0.000 0.000 0.000", "As -1.973 -1.139 -0.808", "As 0.001 2.280 -0.807", "As 1.975 -1.139 -0.807", "As 0.003 0.003 2.428", "In -2.105 -3.733 0.028", "In -4.286 0.043 0.028", "In 2.181 3.692 0.027", "In 2.109 -3.734 0.028", "In -2.179 3.693 0.028", "In 4.288 0.043 0.027", "In -2.161 -1.246 3.490", "In 2.168 -1.247 3.488", "In -2.119 -1.224 -3.527", "In 0.002 2.449 -3.526", "In 0.003 2.502 3.488", "In 2.123 -1.224 -3.526", "As 0.002 0.000 -4.496"], "at_the_reference": ["Si 0.000 0.000 0.000", "As -0.001 0.000 2.417", "As 1.977 1.141 -0.806", "As 0.000 -2.283 -0.806", "As -1.977 1.141 -0.805", "In 2.167 -1.251 3.475", "In 2.114 1.221 -3.520", "In -2.168 -1.251 3.476", "In 0.000 -2.441 -3.520", "In 0.000 2.502 3.475", "In -2.114 1.221 -3.519", "In 2.114 3.732 0.019", "In 4.289 -0.035 0.020", "In -2.175 -3.697 0.020", "In -4.289 -0.035 0.020", "In 2.174 -3.698 0.019", "In -2.115 3.732 0.020"]}, "run_times": ["r²SCAN relaxation of the perfect crystal, in VASP (2 atoms): 139 s on 16 vCPUs (AMD EPYC).", "r²SCAN relaxation of a fault, with single points of it and of the perfect crystal, in VASP, 2 runs (16 to 28 atoms): 176 to 426 s each on 32 vCPUs (AMD EPYC).", "a search of a guest's sites and forms on the learned potential PET-MAD (192 atoms): 82 s on 16 vCPUs (AMD EPYC).", "r²SCAN runs of the wide cell without a guest, in VASP, 2 runs (192 atoms): 717 to 2,440 s each on 32 vCPUs (AMD EPYC).", "r²SCAN relaxation and single point of a guest at one site, in VASP, 5 runs (192 atoms): 1,532 to 2,775 s each on 32 vCPUs (AMD EPYC, Intel Xeon).", "HSE06 single points on r²SCAN's structures, in VASP, 4 runs (192 atoms): 2,684 to 3,485 s each on 32 vCPUs (AMD EPYC).", "PBEsol search for the perfect crystal's volume, in VASP (2 atoms): 15 s on 16 vCPUs (AMD EPYC).", "PBEsol single points on r²SCAN's structures, in VASP, 4 runs (192 atoms): 274 to 337 s each on 32 vCPUs (AMD EPYC, Intel Xeon)."]}